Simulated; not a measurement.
{"what": "One F atom of 5 eV hits bare TiN(100), along the normal, as an ion from a plasma would", "aimed_at": "a point 0.1 Å from the highest Ti atom", "series": "Other records change one of the energy, the projectile, the angle, the aim and the surface.", "method": "Born–Oppenheimer dynamics on r²SCAN forces from plane-wave PAW DFT in VASP, at a cutoff of 400 eV, with the PAW files Ti_sv_GW, N_GW_new and F_GW_new, the Γ point, Gaussian smearing of 0.2 eV and no dipole correction. Our script moved the atoms by velocity Verlet, with a varying time step. The slab was relaxed in r²SCAN, to forces of 0.03 eV/Å, and starts at rest, with no thermal or zero-point motion. The F arrives as a neutral atom with 5 eV far from the surface, and stands for an ion that has been neutralised on its way in. It starts 1.0 Å beyond a bond's length, without spin, which the metal would soon quench, and at the speed that gives the total energy of the spin-polarised atom far away. The atoms at the slab's back are on weak springs, with friction and a mass of at least 16 daltons, so that they take up the shock as a deep solid would. Atoms over 5.3 Å to the side of the first contact have a weaker friction, which takes up what would have spread sideways, unless the projectile has touched them or they're off their sites. Spin-polarised states are tried as atoms come loose, but only for H and for those with two or more unpaired electrons when free, and not always for fast ones, which can be taken out from 1 Å beyond a bond's length. If a trial's state is lower, and the atom or group that gains the moment is loose, that gets the difference back as motion, having been pulled back by too high a state. Otherwise the difference is lost. Whatever comes clear of the slab is taken out of the cell, and its energy is corrected for the rest of its way by calculating it and the slab apart. The run ends 60 fs after the last atom had 1 eV or was on its way out, or at a limit of time or steps. It goes on for up to 510 fs after the hardest collision while a halogen, or a projectile heavier than He, is driven in and most of the energy is potential, since it may then rebound. If a bond has changed, an atom other than H is over 2 Å from its place, or the slab has gained or lost an atom, it's then relaxed with its back held, which is a sudden quench.", "surface": "The slab was cut from the bulk crystal, with 4 atomic layers. The lowest 2 are held at the bulk's places. For this impact it was repeated sideways, to 2.5 times the area and thickened by 2.1 Å of its crystal. The cell is Ti₁₀₀N₁₀₀, over 178 Å², and 8.5 Å thick. Here only 40 atoms count as its back, and the rest are free.", "known_errors": "This is one trajectory, and no yield or mean. The first collision changes smoothly with the aim and the energy, but what leaves and what damage stays can change wholly with a shift of a few tenths of an Å, as a real surface's vibrations would bring. The surface is undamaged, where one under a plasma is soon disordered. The electrons stay in their ground state, so an ion's neutralisation energy and any heating of the electrons are left out. The usual cells' sizes and frictions were tested with the learned potential NEP89 and a ZBL repulsion, on 780 impacts of Ar at 25 to 75 eV on 13 surfaces, against cells of about 800 to 1,500 atoms, which for the amorphous ones were wider but no deeper. The projectile's fate was the same in 97%, and the energy that it kept differed by a mean 0.4% of the impact's. Where either cell lost an atom off its top, both lost as many in about 70%. The counts of broken bonds differed by 28% of their mean. This sort of impact hasn't been checked against measurements.", "doubts": ["Some of these results are doubtful; see the notes after them."], "depths": "Depths count down from the host's top, which is the highest atom of its own elements in the slab at rest, outside any loose molecule, and are negative above that. Bonds are judged by distance.", "first_atoms_near_the_line_of_flight_in_r²SCAN": [{"atom": "Ti", "depth_Å": 0.18, "off_the_line_by_Å": 0.1, "bonded_to": "5 N", "its_shortest_bond_Å": 1.99, "Bader_charge_e": 1.83}, {"atom": "N", "depth_Å": 2.16, "off_the_line_by_Å": 0.1, "bonded_to": "6 Ti", "its_shortest_bond_Å": 1.99, "Bader_charge_e": -1.83}, {"atom": "Ti", "depth_Å": 4.26, "off_the_line_by_Å": 0.1, "bonded_to": "6 N", "its_shortest_bond_Å": 2.1, "Bader_charge_e": 1.81}, {"atom": "N", "depth_Å": 6.42, "off_the_line_by_Å": 0.1, "bonded_to": "6 Ti", "its_shortest_bond_Å": 2.03, "Bader_charge_e": -1.8}], "outcome_in_r²SCAN": "The F is reflected, and keeps 0.68 eV (13.6% of its energy). Nothing else leaves within 150 fs. No bond is left broken or new.", "the_trajectory_in_r²SCAN": {"fs": 150, "steps": 76, "the_projectile's_greatest_depth_Å": -1.17, "its_closest_approaches_Å": {"N": 2.42, "Ti": 1.28}, "what_came_clear": [{"what": "F", "through": "the top", "clear_after_fs": 43, "kinetic_energy_far_away_eV": 0.68, "degrees_from_the_normal": 17, "turned_by_degrees": 163, "cost_of_the_rest_of_its_way_when_taken_out_eV": 2.83}], "greatest_kinetic_energy_of_one_of_the_slab's_atoms_eV": {"Ti": {"in_the_trajectory": 4.68, "from_a_head-on_collision_of_two_free_atoms": 4.07}, "N": {"in_the_trajectory": 0.56, "from_a_head-on_collision_of_two_free_atoms": 4.89}}, "where_the_energy_is_at_the_end_eV": {"the_motion_of_all_that_left": 0.68, "the_motion_of_all_that_stayed": 2.16, "potential_energy": 1.78, "taken_up_by_friction": 0.51, "lost_by_the_total's_error": -0.14}, "some_steps": {"columns": ["fs", "the projectile's depth, Å", "its kinetic energy, eV", "its nearest atom, Å", "the slab's kinetic energy, eV", "the potential energy, eV"], "rows": [[1.0, -2.91, 7.94, "Ti 3.09", 0.0, -2.93], [7.9, -2.28, 8.97, "Ti 2.44", 0.1, -4.05], [14.3, -1.65, 9.6, "Ti 1.76", 0.32, -4.95], [20.6, -1.18, 0.39, "Ti 1.28", 0.88, 3.86], [25.7, -1.35, 3.74, "Ti 1.63", 4.87, -3.61], [35.4, -1.97, 3.96, "Ti 2.63", 2.38, -1.23], [77.3, null, null, null, 2.47, 1.91], [119.4, null, null, null, 2.06, 2.12]]}}, "the_hardest_collision": {"about": "The step with the greatest force on the projectile, before anything had left. Its potential energy counts from the slab at rest and the projectile far away, and is a single point in each method on r²SCAN's structures. ", "fs": 20.6, "depth_Å": -1.18, "nearest_atom": "Ti", "distance_Å": 1.28, "r²SCAN_force_eV_per_Å": 50.7, "the_projectile's_kinetic_energy_eV": 0.39, "potential_energy_eV": {"r²SCAN": 3.87, "r²SCAN+rVV10": 3.77, "PBEsol": 3.46, "RPBE": 4.6}, "the_methods'_spread": "1.14 eV, which is 23% of the impact's energy"}, "starting_structure": {"about": "36 atoms at and beneath the first contact, relaxed in r²SCAN. All places are in Cartesian Å, with x and y from the aim, and z from the host's top. The line of flight crosses x = y = 0 at z = -0.18.", "cell": [[12.673, 4.224, 0.0], [-4.224, 12.673, 0.0], [0.0, 0.0, 22.5]], "atoms": ["N 2.02 -0.03 0.00", "N -0.09 2.08 0.00", "N -0.09 -2.15 0.00", "N -2.21 -0.03 0.00", "N 4.13 2.08 0.00", "N 2.02 4.19 0.00", "N 4.13 -2.15 0.00", "N 2.02 -4.26 0.00", "N -2.21 4.19 0.00", "Ti -0.09 -0.03 -0.18", "Ti 2.02 2.08 -0.18", "Ti 2.02 -2.15 -0.18", "Ti -2.21 2.08 -0.18", "Ti -2.21 -2.15 -0.18", "Ti 4.13 -0.03 -0.18", "Ti -0.09 4.19 -0.18", "Ti -0.09 -4.26 -0.18", "Ti -4.32 -0.03 -0.18", "N -0.09 -0.03 -2.16", "N 2.02 2.08 -2.16", "N 2.02 -2.15 -2.16", "N -2.21 2.08 -2.16", "N -2.21 -2.15 -2.16", "N 4.13 -0.03 -2.16", "N -0.09 4.19 -2.16", "N -0.09 -4.26 -2.16", "N -4.32 -0.03 -2.16", "Ti 2.02 -0.03 -2.18", "Ti -0.09 2.08 -2.18", "Ti -0.09 -2.15 -2.18", "Ti -2.21 -0.03 -2.18", "Ti -0.09 -0.03 -4.26", "N 2.02 -0.03 -4.28", "N -0.09 2.08 -4.28", "N -0.09 -2.15 -4.28", "N -2.21 -0.03 -4.28"]}, "notes_on_the_results": {"doubts": ["The total energy rose by up to 0.15 eV (3% of the impact's energy)."]}, "run_times": ["r²SCAN relaxation in VASP, 2 runs (200 atoms): 3,911 to 8,617 s each on 32 vCPUs (AMD EPYC).", "single points of a free atom or molecule in VASP, in several spin states (r²SCAN) (1 atoms): 80 s on 16 vCPUs (AMD EPYC).", "a leg of a r²SCAN trajectory in VASP, 3 runs (201 atoms): 4,367 to 13,918 s each on 32 vCPUs (AMD EPYC, Intel Xeon).", "single points in VASP (r²SCAN, r²SCAN+rVV10, PBEsol, RPBE), 2 runs (200 to 201 atoms): 2,025 to 2,329 s each on 32 vCPUs (AMD EPYC).", "single points of a free atom or molecule in VASP, in several spin states (r²SCAN, r²SCAN+rVV10, PBEsol, RPBE) (1 atoms): 267 s on 16 vCPUs (AMD EPYC).", "r²SCAN single point in VASP, with Bader's charges by critic2 (200 atoms): 1,158 s on 32 vCPUs (AMD EPYC)."]}